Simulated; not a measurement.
{"material": "R-3m NaInS₂(10-14) on C2/c CaGa₄O₇(110)", "family": "junctions of semiconductors and insulators", "design": {"substrate": "CaGa4O7", "film": "NaInS2", "fit": 1}, "method": "One abrupt interface between two stoichiometric slabs in vacuum, at 0 K, with the film strained to the substrate. Indices are on the axes of each space group's standard setting. Each crystal was relaxed beforehand in r²SCAN+rVV10 in VASP. The learned potential PET-MAD ranked its faces and endings, and with D3 chose the arrangement, and but for magnetic metals and some other magnets set the film's thinning and inner displacements and each slab's far face, which DFT holds as they are. r²SCAN+rVV10 in our DFT code (PAW, 480 eV, dipole correction) relaxed up to 6 Å on each side of the interface, and the same atoms of each slab alone, for up to three pairs of endings. The values are those of the pair with the highest work of separation less the cost of its two cuts, which is the potential's less what the bare slabs gain in DFT. Band edges are those of the unstrained bulk crystals in HSE06, plus any spin–orbit shift from r²SCAN in VASP, lined up by the atoms' potentials in each slab's middle, and followed to the interface along any field there.", "check_against_measurements": {"summary": "The valence offsets were compared with published measurements on 103 pairs, whatever face was measured, and the conduction offsets on 40, many of them derived from measured gaps. They were 0.91 and 0.93 eV off (root mean square). Half of the valence offsets were within 0.38 eV, but 19 missed by over 1 eV, and the worst by 3.9 eV. Sorted afterwards, those with a face that is said to be made neutral by a partly filled plane, or with a warning of a field, did no better than predicting no change, and those with a gap of over 6 eV were about 1.2 eV off. The work and the dipole are unchecked. About a fifth of the library was added after this comparison: most of its magnets, ordered alloys and semimetals, every crystal of over 24 atoms, and those with Pr, Nd or a noble gas.", "properties": {"valence offset": {"bar": "missed, with a mean error in a change of 0.92 eV, against a bar of 0.35 and 1.76 for predicting no change", "least_change_taken_as_resolved": "0.95 eV"}, "conduction offset": {"bar": "missed, with a mean error in a change of 0.70 eV, against a bar of 0.35 and 1.42 for predicting no change", "least_change_taken_as_resolved": "0.95 eV"}}}, "known_limit": "Our DFT code often warns that a k-mesh, which is shifted off Γ, lacks the crystal's symmetry. For 107 bulk crystals with that warning, the HSE06 gaps were within 0.1 eV of VASP's. Its effect on the slabs is untested.", "warnings": ["Nothing tests how far the two crystals would react in time, or whether this interface could be grown. Other faces, endings or oxygen contents can give very different values."], "substrate": {"formula": "CaGa4O7", "space_group": "C2/c", "lattice_lengths_A": [13.099, 9.117, 5.619], "face": "(110)", "cells_in_the_ending": 1, "outer_planes_before_relaxing": "GaO, O at 0.7 Å, CaO at 1.1 Å, GaO at 1.5 Å", "on_the_relaxed_bare_face": "each element's outermost atom lies at a depth of 0.0 Å for O, 0.6 Å for Ga and 1.1 Å for Ca", "hse06_gap_eV": 4.48, "r2scan_rvv10_gap_without_spin_orbit_coupling_eV": 3.27, "spin_orbit_coupling_included": true, "bare_ionisation_energy_eV": 7.76, "bare_electron_affinity_eV": 3.28}, "film": {"formula": "NaInS2", "space_group": "R-3m", "lattice_lengths_A": [3.808, 3.808, 19.697], "face": "(10-14)", "cells_in_the_ending": 1, "outer_planes_before_relaxing": "NaInS₂, NaInS₂ at 2.8 Å", "on_the_relaxed_bare_face": "each element's outermost atom lies at a depth of 0.0 Å for S, 0.2 Å for Na and 0.4 Å for In", "note": "The lattice lengths are the unstrained crystal's, and the bare levels the strained film's.", "hse06_gap_eV": 2.8, "r2scan_rvv10_gap_without_spin_orbit_coupling_eV": 2.29, "spin_orbit_coupling_included": true, "bare_ionisation_energy_eV": 6.1, "bare_electron_affinity_eV": 3.3}, "fit": "3 cells of NaInS₂(10-14) on 2 of CaGa₄O₇(110), with [12-3-1] along [1-12], in 87.7 Å² and 228 atoms; the film is strained by −0.2% and −2.7% in the plane and +1.2% along its normal", "values": {"valence_offset_eV": 1.38, "conduction_offset_eV": -0.3, "work_of_separation_J_per_m2": 1.23, "shortest_distance_across_A": 2.11, "interface_dipole_eV": -0.28, "alignment": "straddling (type I), with the lower conduction edge in NaInS₂ and the higher valence edge in NaInS₂"}, "standard_errors": {}, "definitions": {"valence_offset_eV": "The film's valence edge less the substrate's.", "conduction_offset_eV": "The film's conduction edge less the substrate's.", "work_of_separation_J_per_m2": "The energy to part the interface into two relaxed slabs, with the film still strained.", "shortest_distance_across_A": "The shortest distance between an atom of the substrate and one of the film.", "interface_dipole_eV": "How far joining raises the film's levels against the substrate's, from where a common vacuum level puts them."}, "search": ["the learned potential PET-MAD, with D3's dispersion, relaxed 32 placings, and has a work of separation of 1.23 J/m² for this one", "CaGa₄O₇ ends, before relaxing and in one cell of its face, in GaO, O at 0.7 Å, CaO at 1.1 Å, GaO at 1.5 Å", "NaInS₂ ends, before relaxing and in one cell of its face, in NaInS₂, NaInS₂ at 2.8 Å"], "other_endings": [], "bonding": "shortest distance across 2.11 Å (In–O, the film's atom first); contacts within 1.17 times their covalent radii and 0.7 Å of both atoms' shortest: In–O 2.3 per nm² at 2.11–2.15 Å, Na–O 3.4 per nm² at 2.21–2.41 Å, S–Ga 2.3 per nm² at 2.25–2.28 Å, Na–Ga 1.1 per nm² at 2.90 Å, S–Ca 2.3 per nm² at 3.02–3.27 Å", "structure": {"cell_A": [[3.936, 7.8, 0.0], [-7.301, 7.8, 0.0], [0.0, 0.0, 53.76]], "symbols": "O Ga O O Ca O Ga Ga O O Ga O O Ga O O Ga Ga O Ca O O Ga O O Ga O O Ca O Ga Ga O O Ga O O Ga O O Ga Ga O Ca O O Ga O O Ga O O Ca O Ga Ga O O Ga O O Ga O O Ga Ga O Ca O O Ga O O Ga O O Ca O Ga Ga O O Ga O O Ga O O Ga Ga O Ca O O Ga O O Ga O O Ca O Ga Ga O O Ga O O Ga O O Ga Ga O Ca O O Ga O O Ga O O Ca O Ga Ga O O Ga O O Ga O O Ga Ga O Ca O O Ga O S Na In S S Na In S S Na In S S Na In S S Na In S S Na In S S Na In S S Na In S S Na In S S Na In S S Na In S S Na In S S Na In S S Na In S S Na In S S Na In S S Na In S S Na In S S Na In S S Na In S S Na In S", "substrate_atoms": 144, "positions_from_the_learned_potential_A": [[-4.04, 13.9, 6.8], [-0.85, 5.44, 7.41], [-4.72, 9.76, 7.49], [0.4, 6.65, 7.74], [-6.48, 8.63, 7.91], [-0.76, 3.87, 8.28], [2.11, 6.28, 8.23], [-4.17, 10.86, 8.72], [3.02, 7.57, 9.15], [2.03, 4.6, 9.1], [0.44, 3.84, 9.74], [0.77, 2.06, 9.91], [-3.7, 10.29, 10.43], [-3.19, 8.53, 10.56], [0.79, 7.77, 11.11], [-0.19, 4.8, 11.13], [-6.0, 9.16, 11.51], [0.66, 6.13, 12.02], [-2.04, 8.44, 12.03], [-3.64, 11.65, 12.32], [2.39, 5.76, 12.51], [-5.41, 10.24, 12.83], [3.47, 7.05, 13.29], [-0.42, 6.46, 13.48], [-0.69, 3.42, 14.2], [1.03, 2.84, 14.39], [2.62, 7.45, 14.85], [-5.19, 11.92, 15.17], [0.85, 6.04, 15.36], [-6.38, 9.25, 15.64], [-3.46, 11.56, 15.66], [-2.41, 8.51, 16.18], [-0.92, 5.11, 16.53], [-3.57, 9.92, 16.58], [-5.22, 9.18, 17.11], [0.85, 7.41, 17.26], [-1.96, 7.81, 17.82], [-3.2, 13.83, 17.97], [2.46, 5.29, 18.49], [-5.81, 10.11, 18.54], [1.3, 6.7, 18.9], [-4.95, 11.46, 19.42], [-0.35, 5.97, 19.43], [-0.28, 1.38, 19.72], [-3.23, 11.09, 19.91], [1.89, 7.77, 20.23], [-0.46, 4.58, 20.69], [1.26, 3.99, 20.88], [-6.31, 8.75, 21.59], [-4.58, 8.17, 21.79], [-3.0, 12.78, 22.25], [-3.5, 9.45, 22.57], [-4.77, 11.37, 22.76], [0.94, 6.81, 23.09], [-0.09, 1.32, 23.05], [-0.69, 6.02, 23.59], [0.7, 2.68, 23.96], [3.77, 7.49, 23.97], [2.13, 6.77, 24.54], [-4.77, 12.79, 24.69], [-0.33, 5.35, 25.27], [0.14, 3.58, 25.42], [-3.22, 10.66, 25.77], [1.65, 7.56, 26.07], [-4.24, 12.14, 26.33], [-3.37, 8.94, 26.48], [1.38, 3.56, 26.83], [-0.37, 6.82, 27.16], [0.04, 0.92, 27.75], [-3.39, 12.97, 27.68], [-5.92, 9.97, 28.04], [-4.49, 8.85, 27.91], [-2.36, 6.1, 6.8], [-2.54, 13.24, 7.41], [0.9, 9.76, 7.49], [-5.22, 6.65, 7.74], [-0.86, 8.63, 7.91], [-2.44, 11.67, 8.28], [-3.5, 6.28, 8.23], [-2.49, 3.06, 8.72], [-2.6, 7.57, 9.15], [-3.59, 4.6, 9.1], [-1.25, 11.64, 9.74], [-0.92, 9.86, 9.91], [-2.02, 2.49, 10.43], [2.43, 8.53, 10.56], [-4.83, 7.77, 11.11], [-1.87, 12.6, 11.13], [-0.38, 9.16, 11.51], [-4.95, 6.13, 12.02], [-0.35, 0.64, 12.03], [-1.96, 3.85, 12.32], [-3.23, 5.76, 12.51], [0.21, 10.24, 12.83], [-2.15, 7.05, 13.29], [-6.04, 6.46, 13.48], [-2.38, 11.22, 14.2], [-0.65, 10.64, 14.39], [-3.0, 7.45, 14.85], [-3.5, 4.12, 15.17], [-4.77, 6.04, 15.36], [-0.76, 9.25, 15.64], [-1.78, 3.76, 15.66], [3.21, 8.51, 16.18], [-2.6, 12.91, 16.53], [-1.88, 2.12, 16.58], [0.4, 9.18, 17.11], [-4.77, 7.41, 17.26], [3.66, 7.81, 17.82], [-1.51, 6.03, 17.97], [-3.16, 5.29, 18.49], [-0.19, 10.11, 18.54], [-4.32, 6.7, 18.9], [-3.27, 3.66, 19.42], [-2.04, 13.77, 19.43], [-1.96, 9.18, 19.72], [-1.54, 3.29, 19.91], [-3.73, 7.77, 20.23], [-2.15, 12.38, 20.69], [-0.42, 11.79, 20.88], [-0.69, 8.75, 21.59], [1.03, 8.17, 21.79], [-1.32, 4.97, 22.25], [2.12, 9.45, 22.57], [-3.09, 3.57, 22.76], [-4.67, 6.66, 22.88], [-1.78, 9.06, 23.04], [-2.4, 13.88, 23.53], [-0.94, 10.43, 23.88], [-1.88, 7.42, 23.93], [-3.53, 6.62, 24.36], [-3.05, 4.89, 24.64], [-1.94, 13.17, 25.16], [-1.55, 11.39, 25.27], [-1.46, 2.84, 26.14], [-4.3, 7.7, 25.55], [-2.66, 4.29, 26.33], [2.27, 8.99, 27.06], [-0.38, 11.27, 26.71], [-5.84, 6.86, 27.07], [-1.68, 8.61, 27.02], [-2.4, 5.5, 27.64], [-0.7, 9.89, 27.89], [0.81, 8.9, 28.16], [-5.17, 9.67, 46.96], [-3.23, 11.81, 46.79], [-7.06, 8.02, 46.51], [2.26, 6.17, 46.65], [-7.08, 7.89, 43.96], [-5.14, 9.99, 44.02], [2.25, 6.05, 43.98], [-3.21, 12.05, 43.89], [2.25, 6.05, 41.3], [-7.06, 8.14, 41.2], [-3.21, 12.04, 41.2], [-5.12, 10.22, 41.1], [-3.22, 12.04, 38.53], [2.26, 6.33, 38.43], [-5.13, 10.23, 38.43], [0.26, 0.61, 38.32], [-5.14, 10.23, 35.76], [-3.21, 12.32, 35.65], [0.25, 0.61, 35.65], [2.28, 6.6, 35.55], [0.27, 0.56, 32.94], [-5.12, 10.48, 32.93], [2.32, 6.55, 32.89], [-3.17, 12.54, 32.64], [2.17, 6.47, 30.21], [0.64, 8.8, 30.36], [0.27, 4.78, 30.51], [-5.3, 10.77, 30.08], [-1.42, 9.67, 46.96], [-3.42, 4.0, 46.79], [-3.32, 8.02, 46.51], [-5.24, 6.17, 46.65], [-3.33, 7.89, 43.96], [-1.4, 9.99, 44.02], [-5.24, 6.05, 43.98], [-3.4, 4.25, 43.89], [-5.24, 6.05, 41.3], [-3.31, 8.14, 41.2], [-3.4, 4.24, 41.2], [-1.38, 10.22, 41.1], [-3.41, 4.24, 38.53], [-5.23, 6.33, 38.43], [-1.39, 10.23, 38.43], [-3.29, 8.41, 38.32], [-1.39, 10.23, 35.76], [-3.4, 4.51, 35.65], [-3.3, 8.41, 35.65], [-5.21, 6.6, 35.55], [-3.35, 8.42, 32.95], [-1.35, 10.5, 32.81], [-5.2, 6.51, 32.86], [-3.36, 4.82, 32.68], [-5.2, 6.46, 29.97], [0.02, 0.71, 30.15], [-3.25, 12.57, 29.75], [-1.41, 10.74, 29.85], [-1.61, 1.87, 46.96], [0.32, 4.0, 46.79], [0.43, 8.02, 46.51], [-1.49, 6.17, 46.65], [0.41, 7.89, 43.96], [-1.59, 2.19, 44.02], [-1.5, 6.05, 43.98], [0.35, 4.25, 43.89], [-1.5, 6.05, 41.3], [0.44, 8.14, 41.2], [0.34, 4.24, 41.2], [-1.57, 2.42, 41.1], [0.33, 4.24, 38.53], [-1.48, 6.33, 38.43], [-1.58, 2.43, 38.43], [0.45, 8.41, 38.32], [-1.58, 2.43, 35.76], [0.35, 4.51, 35.65], [0.44, 8.41, 35.65], [-1.47, 6.6, 35.55], [0.46, 8.39, 33.04], [-1.59, 2.72, 32.87], [-1.53, 6.63, 32.92], [0.36, 4.78, 32.99], [-1.32, 6.78, 30.26], [-3.39, 8.66, 29.9], [-3.11, 5.07, 29.62], [-1.52, 3.16, 29.94]], "relaxed_positions_A": [[-4.04, 13.9, 6.8], [-0.85, 5.44, 7.41], [-4.72, 9.76, 7.49], [0.4, 6.65, 7.74], [-6.48, 8.63, 7.91], [-0.76, 3.87, 8.28], [2.11, 6.28, 8.23], [-4.17, 10.86, 8.72], [3.02, 7.57, 9.15], [2.03, 4.6, 9.1], [0.44, 3.84, 9.74], [0.77, 2.06, 9.91], [-3.7, 10.29, 10.43], [-3.19, 8.53, 10.56], [0.79, 7.77, 11.11], [-0.19, 4.8, 11.13], [-6.0, 9.16, 11.51], [0.66, 6.13, 12.02], [-2.04, 8.44, 12.03], [-3.64, 11.65, 12.32], [2.39, 5.76, 12.51], [-5.41, 10.24, 12.83], [3.47, 7.05, 13.29], [-0.42, 6.46, 13.48], [-0.69, 3.42, 14.2], [1.03, 2.84, 14.39], [2.62, 7.45, 14.85], [-5.19, 11.92, 15.17], [0.85, 6.04, 15.36], [-6.38, 9.25, 15.64], [-3.46, 11.56, 15.66], [-2.41, 8.51, 16.18], [-0.92, 5.11, 16.53], [-3.57, 9.92, 16.58], [-5.22, 9.18, 17.11], [0.85, 7.41, 17.26], [-1.96, 7.81, 17.82], [-3.2, 13.83, 17.97], [2.46, 5.29, 18.49], [-5.81, 10.11, 18.54], [1.3, 6.7, 18.9], [-4.95, 11.46, 19.42], [-0.35, 5.97, 19.43], [-0.28, 1.38, 19.72], [-3.23, 11.09, 19.91], [1.89, 7.77, 20.23], [-0.46, 4.58, 20.69], [1.26, 3.99, 20.88], [-6.31, 8.75, 21.59], [-4.58, 8.17, 21.79], [-3.0, 12.78, 22.25], [-3.5, 9.45, 22.57], [-4.77, 11.37, 22.76], [0.94, 6.81, 23.09], [-0.09, 1.32, 23.05], [-0.69, 6.02, 23.59], [0.7, 2.69, 23.96], [3.78, 7.49, 23.98], [2.13, 6.76, 24.53], [-4.77, 12.79, 24.69], [-0.33, 5.35, 25.27], [0.14, 3.58, 25.43], [-3.21, 10.66, 25.77], [1.65, 7.56, 26.06], [-4.24, 12.14, 26.32], [-3.37, 8.94, 26.48], [1.38, 3.57, 26.83], [-0.37, 6.82, 27.14], [0.04, 0.94, 27.75], [-3.4, 12.98, 27.68], [-5.91, 9.98, 28.04], [-4.49, 8.86, 27.9], [-2.36, 6.1, 6.8], [-2.54, 13.24, 7.41], [0.9, 9.76, 7.49], [-5.22, 6.65, 7.74], [-0.86, 8.63, 7.91], [-2.44, 11.67, 8.28], [-3.5, 6.28, 8.23], [-2.49, 3.06, 8.72], [-2.6, 7.57, 9.15], [-3.59, 4.6, 9.1], [-1.25, 11.64, 9.74], [-0.92, 9.86, 9.91], [-2.02, 2.49, 10.43], [2.43, 8.53, 10.56], [-4.83, 7.77, 11.11], [-1.87, 12.6, 11.13], [-0.38, 9.16, 11.51], [-4.95, 6.13, 12.02], [-0.35, 0.64, 12.03], [-1.96, 3.85, 12.32], [-3.23, 5.76, 12.51], [0.21, 10.24, 12.83], [-2.15, 7.05, 13.29], [-6.04, 6.46, 13.48], [-2.38, 11.22, 14.2], [-0.65, 10.64, 14.39], [-3.0, 7.45, 14.85], [-3.5, 4.12, 15.17], [-4.77, 6.04, 15.36], [-0.76, 9.25, 15.64], [-1.78, 3.76, 15.66], [3.21, 8.51, 16.18], [-2.6, 12.91, 16.53], [-1.88, 2.12, 16.58], [0.4, 9.18, 17.11], [-4.77, 7.41, 17.26], [3.66, 7.81, 17.82], [-1.51, 6.03, 17.97], [-3.16, 5.29, 18.49], [-0.19, 10.11, 18.54], [-4.32, 6.7, 18.9], [-3.27, 3.66, 19.42], [-2.04, 13.77, 19.43], [-1.96, 9.18, 19.72], [-1.54, 3.29, 19.91], [-3.73, 7.77, 20.23], [-2.15, 12.38, 20.69], [-0.42, 11.79, 20.88], [-0.69, 8.75, 21.59], [1.03, 8.17, 21.79], [-1.32, 4.97, 22.25], [2.12, 9.45, 22.57], [-3.09, 3.57, 22.76], [-4.67, 6.66, 22.88], [-1.78, 9.07, 23.04], [-2.4, 13.88, 23.53], [-0.93, 10.43, 23.89], [-1.88, 7.42, 23.93], [-3.53, 6.62, 24.35], [-3.06, 4.89, 24.63], [-1.95, 13.18, 25.16], [-1.55, 11.4, 25.27], [-1.46, 2.84, 26.13], [-4.3, 7.7, 25.55], [-2.66, 4.29, 26.32], [2.27, 8.99, 27.05], [-0.38, 11.29, 26.72], [-5.86, 6.88, 27.05], [-1.68, 8.62, 27.02], [-2.37, 5.49, 27.63], [-0.7, 9.9, 27.89], [0.81, 8.91, 28.16], [-5.17, 9.66, 46.97], [-3.24, 11.79, 46.8], [-7.07, 8.0, 46.52], [2.25, 6.15, 46.65], [-7.08, 7.87, 43.97], [-5.15, 9.97, 44.03], [2.25, 6.03, 43.99], [-3.21, 12.04, 43.89], [2.25, 6.04, 41.31], [-7.06, 8.12, 41.2], [-3.22, 12.02, 41.2], [-5.13, 10.21, 41.1], [-3.23, 12.03, 38.53], [2.26, 6.31, 38.43], [-5.14, 10.21, 38.43], [0.26, 0.59, 38.33], [-5.14, 10.22, 35.76], [-3.21, 12.3, 35.66], [0.25, 0.6, 35.66], [2.28, 6.58, 35.56], [0.26, 0.56, 32.94], [-5.12, 10.48, 32.93], [2.32, 6.55, 32.9], [-3.17, 12.54, 32.66], [2.19, 6.48, 30.22], [0.64, 8.8, 30.36], [0.28, 4.79, 30.5], [-5.3, 10.77, 30.08], [-1.42, 9.66, 46.97], [-3.43, 3.99, 46.8], [-3.32, 8.0, 46.52], [-5.24, 6.15, 46.65], [-3.34, 7.87, 43.97], [-1.4, 9.97, 44.03], [-5.25, 6.03, 43.99], [-3.4, 4.24, 43.89], [-5.25, 6.04, 41.31], [-3.31, 8.12, 41.2], [-3.41, 4.22, 41.2], [-1.38, 10.21, 41.1], [-3.42, 4.23, 38.53], [-5.23, 6.31, 38.43], [-1.39, 10.21, 38.43], [-3.3, 8.39, 38.33], [-1.4, 10.22, 35.76], [-3.4, 4.5, 35.66], [-3.31, 8.4, 35.66], [-5.22, 6.58, 35.56], [-3.35, 8.42, 32.96], [-1.35, 10.5, 32.81], [-5.21, 6.51, 32.86], [-3.36, 4.82, 32.72], [-5.2, 6.46, 29.97], [0.04, 0.72, 30.15], [-3.25, 12.57, 29.75], [-1.41, 10.74, 29.85], [-1.61, 1.86, 46.97], [0.32, 3.99, 46.8], [0.42, 8.0, 46.52], [-1.49, 6.15, 46.65], [0.41, 7.87, 43.97], [-1.59, 2.17, 44.03], [-1.5, 6.03, 43.99], [0.34, 4.24, 43.89], [-1.5, 6.04, 41.31], [0.43, 8.12, 41.2], [0.34, 4.22, 41.2], [-1.57, 2.4, 41.1], [0.33, 4.23, 38.53], [-1.48, 6.31, 38.43], [-1.58, 2.41, 38.43], [0.45, 8.39, 38.33], [-1.59, 2.42, 35.76], [0.34, 4.5, 35.66], [0.44, 8.4, 35.66], [-1.47, 6.58, 35.56], [0.46, 8.39, 33.04], [-1.59, 2.72, 32.87], [-1.53, 6.62, 32.92], [0.36, 4.77, 32.99], [-1.33, 6.79, 30.27], [-3.38, 8.66, 29.9], [-3.12, 5.07, 29.6], [-1.52, 3.17, 29.94]], "largest_force_eV_per_A": 0.032}, "run_times": ["structure search with the learned potential PET-MAD and D3 (228 atoms): 560 s on 16 vCPUs (AMD EPYC).", "r²SCAN+rVV10 potentials and edges of a bulk crystal in our DFT code, 2 runs (4 to 24 atoms): 4 to 10 s each on 16 vCPUs (AMD EPYC).", "HSE06 band edges of a bulk crystal in our DFT code (24 atoms): 11 s on 60 vCPUs (AMD EPYC).", "HSE06 band edges of a bulk crystal in our DFT code (4 atoms): 7 s on 16 vCPUs (AMD EPYC).", "r²SCAN+rVV10 relaxation of a slab in our DFT code, 3 runs (84 to 228 atoms): 18 to 695 s each on 16 vCPUs (AMD EPYC, Intel Xeon).", "r²SCAN+rVV10 single point of a slab in our DFT code, 3 runs (84 to 228 atoms): 27 to 692 s each on 16 vCPUs (AMD EPYC, Intel Xeon)."]}